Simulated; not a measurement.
{"property": "how strain changes a point defect's energies", "host": "4H-SiC", "formula": "SiC", "defect": "Cl on a site of C paired with Mg on a site of Si", "symbol": "Cl_C–Mg_Si", "method": "Plane-wave PAW DFT, in a supercell of 400 sites with one k-point at Γ, Gaussian smearing of 0.01 eV and no symmetry, at 0 K and without vibrations, dispersion or spin–orbit coupling. Each charge starts from its own lowest site, structure and spin, which a search of many sites, rebonded shapes and random moves had found in r²SCAN and HSE06, without strain and with an older build. HSE06 relaxed the atoms to 0.005 eV/Å without strain, and to 0.01 at each strain of the series. DD-r²SCAN and r²SCAN each moved the atoms again, without strain. Each method has its own lattice and elastic constants, and its cutoff's middle is 390 eV in HSE06, 450 eV in DD-r²SCAN and 450 eV in r²SCAN. DD-r²SCAN is a dielectric-dependent global hybrid on r²SCAN, whose 15.1% of exact exchange is the inverse of r²SCAN's optical permittivity. G₀W₀ gives only the slope of the host's gap, on r²SCAN's orbitals and lattice and among 6×6×2 k-points. Each relaxed cell was searched for lower electronic states, with an open shell's net spin held. A strained one starts from the unstrained structure and magnetic order, so another form may come lower under strain. Dipoles come from the stress less the perfect supercell's, averaged over the defect's own symmetry. Charged formation energies have Kumagai and Oba's correction, with r²SCAN's static permittivity and its slope in the strain. Their dipoles take the band edge's own slope, in place of the program's estimated offset.", "known_error": "Against measurements, and as a share of their mean size, HSE06 missed the volumes of 12 dopants in Si, Ge, GaAs and diamond by 20% on average, the pressure shifts of 16 levels in Si, Ge, GaAs and InP by 19%, and the traceless dipoles of 6 defects in Si and diamond by 26%, with every clear sign right. Most of those levels' shifts are largely the band's own. No other host was checked, and so no oxide or nitride.", "definitions": "Strain and stress are positive in tension. The conventional cell's a lies along x and its b in the plane of x and y, and tensors are listed as xx, yy, zz, yz, xz and xy. The elastic dipole is minus the formation energy's slope in the strain, with the atoms' chemical potentials fixed. The relaxation volume is that energy's slope in the pressure, where 1 Å³ is 6.24 meV/GPa. It's the crystal's change of volume at a fixed number of sites. An atom's listed neighbours are only its nearest, and may leave out bonds that are over about a tenth longer. A charged defect's values depend on where its electrons go, and have the Fermi level tied to the valence band's top unless they name the conduction band. Where a strain splits either edge, dipoles and slopes take its mean, while the series takes the highest valence state and the lowest conduction one. Under biaxial strain the crystal is a film on the named plane with a free face, and under uniaxial stress a bar along the named direction with free sides, both by linear elasticity. Slopes are for the printed orientation under each equivalent plane or direction. The series takes at each sign the one that lowers the energy most, as if the defect could turn. Each charge is oriented and turned by itself, so the difference of two charges' printed slopes needn't be a level's. The values hold only for the printed form and its copies under the host's symmetry. Any form on an unlike site or along an unlike bond (basal instead of along c, or the reverse) wasn't strained, though it can lie close in energy and have slopes of the other sign.", "notes": [], "host_crystal": {"space_group": "P6_3mc", "a_b_c_Å": {"HSE06": [3.073, 3.073, 10.056], "DD-r²SCAN": [3.069, 3.069, 10.048], "r²SCAN": [3.078, 3.078, 10.077]}, "volume_per_atom_Å3": {"HSE06": 10.28, "DD-r²SCAN": 10.25, "r²SCAN": 10.33}, "bulk_modulus_GPa": {"HSE06": 233, "DD-r²SCAN": 235, "r²SCAN": 227}, "elastic_constants_in_HSE06_GPa": {"C11": 528, "C12": 115, "C13": 58, "C33": 577, "C44": 171, "C66": 207}, "band_gap_eV": {"HSE06": 3.15, "DD-r²SCAN": 3.51, "r²SCAN": 2.61}, "gap_under_pressure_meV_per_GPa": {"HSE06": 2.4, "DD-r²SCAN": 3.0, "r²SCAN": 2.2, "G₀W₀": 4.4}, "dipole_to_add_per_unit_charge_for_the_conduction_band_in_HSE06_eV": [-2.6, -2.6, 6.7, 0.0, 0.0, 0.0]}, "states": [{"charge": 1, "net_spin_μB": 0, "structure_in_HSE06": {"point_group_within_0.1_Å": "m", "in_words": "One Mg has 3 C at 2.01 Å and 1 Cl at 2.34 Å, and lies 0.40 Å from a site of Si, which in the perfect crystal has 4 neighbours at a mean 1.89 Å. One Cl has 3 Si at 2.24 to 2.31 Å and 1 Mg at 2.34 Å, and lies on a site of C, which in the perfect crystal has 4 neighbours at a mean 1.88 Å. The host's other largest moves are Si by 0.48 Å, Si by 0.36 Å and Si by 0.36 Å.", "nearest_atoms_Å": ["Mg 0.00 1.09 0.42", "Cl 0.00 -1.09 -0.41", "C 1.72 1.70 -0.43", "C -1.72 1.70 -0.43", "C 0.00 0.70 2.39", "Si 1.83 -2.10 0.40", "Si -1.83 -2.10 0.40", "Si 0.00 -1.04 -2.72"]}, "Bader_charges_and_volumes_in_HSE06": "Mg +1.63 e and 4.8 Å³; Cl -0.94 e and 18.8 Å³; the perfect host's C -2.87 e and 16.3 Å³; the perfect host's Si +2.87 e and 4.3 Å³", "elastic_dipole_eV": {"HSE06": [26.8, 19.6, 20.7, -3.2, 0.0, 0.0], "DD-r²SCAN": [27.1, 19.6, 20.9, -3.4, 0.0, 0.0], "r²SCAN": [26.8, 19.3, 20.6, -3.3, 0.0, 0.0]}, "relaxation_volume_Å3": {"HSE06": 15.4, "DD-r²SCAN": 15.4, "r²SCAN": 15.7}, "relaxation_volume_with_the_Fermi_level_at_the_conduction_band_Å3": {"HSE06": 15.8, "DD-r²SCAN": 15.8, "r²SCAN": 16.1}, "slopes_of_the_formation_energy": {"meV_per_%_of_biaxial_strain": {"(0 0 1)": {"HSE06": -423, "DD-r²SCAN": -429, "r²SCAN": -425}}, "meV_per_%_of_strain_under_uniaxial_stress": {"[1 0 0]": {"HSE06": -211, "DD-r²SCAN": -216, "r²SCAN": -215}, "[1 1 0], [0 1 0]": {"HSE06": -146, "DD-r²SCAN": -149, "r²SCAN": -148}}}}, {"charge": 0, "net_spin_μB": 1, "structure_in_HSE06": {"point_group_within_0.04_Å": "1", "in_words": "One Mg has 3 C at 2.02 to 2.03 Å and 1 Cl at 2.32 Å, and lies 0.36 Å from a site of Si, which in the perfect crystal has 4 neighbours at a mean 1.88 Å. One Cl has 2 Si at 2.20 to 2.21 Å, 1 Mg at 2.32 Å and 1 Si at 2.47 Å, and lies on a site of C, which in the perfect crystal has 4 neighbours at a mean 1.88 Å. The host's other largest moves are Si by 0.62 Å, Si by 0.35 Å and Si by 0.35 Å. The largest moments, in μB, are 0.25 on Si.", "nearest_atoms_Å": ["Mg -0.95 -0.55 0.38", "Cl 0.95 0.55 -0.38", "C -0.65 -2.37 -0.44", "C -0.65 -0.37 2.37", "C -2.38 0.63 -0.44", "Si 0.87 2.61 0.39", "Si 0.87 0.51 -2.59", "Si 2.91 -0.68 0.49"]}, "Bader_charges_and_volumes_in_HSE06": "Mg +1.63 e and 4.8 Å³; Cl -0.93 e and 19.0 Å³", "elastic_dipole_eV": {"HSE06": [22.8, 25.8, 24.4, 0.7, 2.0, -3.6], "DD-r²SCAN": [23.0, 26.0, 24.7, 0.7, 2.1, -3.7], "r²SCAN": [22.4, 25.5, 24.0, 0.8, 2.0, -3.7]}, "relaxation_volume_Å3": {"HSE06": 16.8, "DD-r²SCAN": 16.7, "r²SCAN": 17.0}, "slopes_of_the_formation_energy": {"meV_per_%_of_biaxial_strain": {"(0 0 1)": {"HSE06": -438, "DD-r²SCAN": -444, "r²SCAN": -437}}, "meV_per_%_of_strain_under_uniaxial_stress": {"[1 0 0]": {"HSE06": -155, "DD-r²SCAN": -159, "r²SCAN": -156}, "[1 1 0]": {"HSE06": -145, "DD-r²SCAN": -148, "r²SCAN": -146}, "[0 1 0]": {"HSE06": -220, "DD-r²SCAN": -225, "r²SCAN": -223}}}}, {"charge": -1, "net_spin_μB": 0, "structure_in_HSE06": {"point_group_within_0.1_Å": "1", "in_words": "One Mg has 3 C at 2.02 to 2.03 Å and 1 Cl at 2.31 Å, and lies 0.34 Å from a site of Si, which in the perfect crystal has 4 neighbours at a mean 1.88 Å. One Cl has 2 Si at 2.19 Å, 1 Mg at 2.31 Å and 1 Si at 2.59 Å, and lies on a site of C, which in the perfect crystal has 4 neighbours at a mean 1.88 Å. The host's other largest moves are Si by 0.75 Å, Si by 0.34 Å and Si by 0.33 Å.", "nearest_atoms_Å": ["Mg -0.95 -0.55 0.37", "Cl 0.95 0.55 -0.37", "C -0.67 -2.38 -0.43", "C -0.67 -0.38 2.38", "C -2.39 0.62 -0.43", "Si 0.85 2.60 0.39", "Si 0.85 0.50 -2.56", "Si 3.00 -0.74 0.54"]}, "Bader_charges_and_volumes_in_HSE06": "Mg +1.63 e and 4.8 Å³; Cl -0.93 e and 19.0 Å³", "elastic_dipole_eV": {"HSE06": [23.6, 26.2, 27.8, 0.3, 2.4, -4.7], "DD-r²SCAN": [23.8, 26.4, 28.3, 0.3, 2.6, -4.8], "r²SCAN": [23.0, 25.8, 27.3, 0.4, 2.4, -4.9]}, "relaxation_volume_Å3": {"HSE06": 17.8, "DD-r²SCAN": 17.8, "r²SCAN": 17.9}, "relaxation_volume_with_the_Fermi_level_at_the_conduction_band_Å3": {"HSE06": 17.5, "DD-r²SCAN": 17.4, "r²SCAN": 17.6}, "slopes_of_the_formation_energy": {"meV_per_%_of_biaxial_strain": {"(0 0 1)": {"HSE06": -443, "DD-r²SCAN": -450, "r²SCAN": -440}}, "meV_per_%_of_strain_under_uniaxial_stress": {"[1 0 0]": {"HSE06": -159, "DD-r²SCAN": -164, "r²SCAN": -159}, "[1 1 0]": {"HSE06": -134, "DD-r²SCAN": -137, "r²SCAN": -134}, "[0 1 0]": {"HSE06": -232, "DD-r²SCAN": -238, "r²SCAN": -235}}}}], "levels": [{"transition": "(+1/0)", "notes": ["These charges' lowest forms are different centres, on unlike sites, along unlike axes or with their parts exchanged. So this level and its shifts hold only if the defect can move from one to the other."], "above_the_valence_band_eV": {"HSE06": 2.4, "DD-r²SCAN": 2.48, "r²SCAN": 1.89}, "growth_of_its_distance_from_the_valence_band_meV_per_GPa": {"HSE06": 9, "DD-r²SCAN": 9, "r²SCAN": 8}, "growth_of_its_distance_from_the_conduction_band_meV_per_GPa": {"HSE06": -6, "DD-r²SCAN": -6, "r²SCAN": -6}}, {"transition": "(0/-1)", "above_the_valence_band_eV": {"HSE06": 2.79, "DD-r²SCAN": 2.98, "r²SCAN": 2.36}, "growth_of_its_distance_from_the_valence_band_meV_per_GPa": {"HSE06": 7, "DD-r²SCAN": 7, "r²SCAN": 6}, "growth_of_its_distance_from_the_conduction_band_meV_per_GPa": {"HSE06": -4, "DD-r²SCAN": -4, "r²SCAN": -4}}], "agreement_of_the_methods": "Each of the defect's volumes and slopes has 3 methods. Of the 20 that aren't close to zero, they agree on every sign, and their range is a median 2% of the largest size. They agree on the order of the charges' volumes.", "series_in_HSE06": {"hydrostatic_pressure": {"volume_change_%": [-1.5, 0.0, 1.5], "pressure_GPa": [3.6, 0.0, -3.38], "band_gap_eV": [3.154, 3.146, 3.137], "charge_+1": {"change_in_formation_energy_meV": [337, 0, -333], "the_same_at_the_conduction_band_meV": [345, 0, -342], "mean_distance_from_Mg_to_its_3_nearest_C_Å": [2.0, 2.012, 2.023], "mean_distance_from_Cl_to_its_3_nearest_Si_Å": [2.252, 2.264, 2.276]}, "charge_0": {"change_in_formation_energy_meV": [367, 0, -363], "mean_distance_from_Mg_to_its_3_nearest_C_Å": [2.011, 2.023, 2.035], "mean_distance_from_Cl_to_its_2_nearest_Si_Å": [2.199, 2.208, 2.218]}, "charge_-1": {"change_in_formation_energy_meV": [390, 0, -386], "mean_distance_from_Mg_to_its_3_nearest_C_Å": [2.014, 2.026, 2.037], "mean_distance_from_Cl_to_its_2_nearest_Si_Å": [2.183, 2.192, 2.202]}, "(+1/0)_between_different_centres_above_the_valence_band_eV": [2.432, 2.402, 2.372], "(0/-1)_above_the_valence_band_eV": [2.809, 2.787, 2.764]}, "biaxial_strain_on_(0 0 1)": {"strain_%": [-2.0, -1.0, 0.0, 1.0, 2.0], "stress_GPa": [-13.71, -6.58, 0.0, 6.06, 11.62], "volume_change_per_unit_strain": 1.8, "band_gap_eV": [2.986, 3.073, 3.146, 3.145, 3.042], "rise_of_the_valence_top_beyond_its_mean_slope_meV": [14, 3, 0, 62, 158], "charge_+1": {"change_in_formation_energy_meV": [848, 424, 0, -364, -698], "the_same_at_the_conduction_band_meV": [688, 351, 0, -365, -802], "mean_distance_from_Mg_to_its_3_nearest_C_Å": [1.988, 2.0, 2.012, 2.024, 2.037], "mean_distance_from_Cl_to_its_3_nearest_Si_Å": [2.237, 2.25, 2.264, 2.278, 2.292]}, "charge_0": {"change_in_formation_energy_meV": [848, 431, 0, -444, -898], "mean_distance_from_Mg_to_its_3_nearest_C_Å": [1.998, 2.01, 2.023, 2.037, 2.051], "mean_distance_from_Cl_to_its_2_nearest_Si_Å": [2.192, 2.2, 2.208, 2.216, 2.223]}, "charge_-1": {"change_in_formation_energy_meV": [829, 429, 0, -514, -1078], "mean_distance_from_Mg_to_its_3_nearest_C_Å": [2.0, 2.013, 2.026, 2.039, 2.053], "mean_distance_from_Cl_to_its_2_nearest_Si_Å": [2.174, 2.183, 2.192, 2.201, 2.209]}, "(+1/0)_between_different_centres_above_the_valence_band_eV": [2.401, 2.409, 2.402, 2.322, 2.202], "(0/-1)_above_the_valence_band_eV": [2.768, 2.784, 2.787, 2.717, 2.607]}, "uniaxial_stress_along_[1 0 0]_unless_another_is_named": {"strain_%": [-1.0, 0.0, 1.0], "stress_GPa": [-5.12, 0.0, 4.87], "volume_change_per_unit_strain": 0.71, "band_gap_eV": [3.04, 3.146, 3.068], "rise_of_the_valence_top_beyond_its_mean_slope_meV": [55, 0, 50], "charge_+1": {"direction": ["[1 1 0]", null, "[1 0 0]"], "change_in_formation_energy_meV": [197, 0, -166], "the_same_at_the_conduction_band_meV": [91, 0, -244], "mean_distance_from_Mg_to_its_3_nearest_C_Å": [2.008, 2.012, 2.019], "mean_distance_from_Cl_to_its_3_nearest_Si_Å": [2.26, 2.264, 2.272]}, "charge_0": {"direction": ["[1 1 0]", null, "[0 1 0]"], "change_in_formation_energy_meV": [140, 0, -228], "mean_distance_from_Mg_to_its_3_nearest_C_Å": [2.019, 2.023, 2.031], "mean_distance_from_Cl_to_its_2_nearest_Si_Å": [2.205, 2.208, 2.212]}, "charge_-1": {"direction": ["[1 1 0]", null, "[0 1 0]"], "change_in_formation_energy_meV": [73, 0, -292], "mean_distance_from_Mg_to_its_3_nearest_C_Å": [2.022, 2.026, 2.034], "mean_distance_from_Cl_to_its_2_nearest_Si_Å": [2.189, 2.192, 2.197]}, "(+1/0)_between_different_centres_above_the_valence_band_eV": [2.345, 2.402, 2.34], "(0/-1)_above_the_valence_band_eV": [2.72, 2.787, 2.722]}}, "run_times": ["HSE06 relaxation and search for lower states of the perfect supercell, in the DFT code (400 atoms): 36 s on one H200.", "HSE06 relaxation and search for lower states, in the DFT code, 3 runs (400 atoms): 35 to 40 s each on one H100.", "HSE06 relaxations and searches for lower states under strain of the perfect supercell, in the DFT code, 4 runs (400 atoms): 63 to 113 s each on one H200.", "HSE06 relaxations and searches for lower states under strain of the perfect supercell, in the DFT code (400 atoms): 61 s on one H100.", "HSE06 relaxations and searches for lower states under strain, in the DFT code, 3 runs (400 atoms): 212 to 251 s each on one H100.", "DD-r²SCAN relaxation and search for lower states of the perfect supercell, in the DFT code (400 atoms): 45 s on one H100.", "DD-r²SCAN relaxation and search for lower states, in the DFT code, 3 runs (400 atoms): 44 to 52 s each on one H100.", "r²SCAN relaxation and search for lower states of the perfect supercell, in the DFT code (400 atoms): 122 s on 16 vCPUs (AMD EPYC).", "r²SCAN relaxation and search for lower states, in the DFT code, 3 runs (400 atoms): 208 to 276 s each on 16 vCPUs (AMD EPYC 9755)."]}